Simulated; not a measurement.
{"material": "P6₃/mmc InGaO₃(0001) on C2/c Nb₂O₅(100)", "family": "junctions of semiconductors and insulators", "design": {"substrate": "Nb2O5", "film": "InGaO3", "fit": 1}, "method": "One abrupt interface between two stoichiometric slabs in vacuum, at 0 K, with the film strained to the substrate. Indices are on the axes of each space group's standard setting. Each crystal was relaxed beforehand in r²SCAN+rVV10 in VASP. The learned potential PET-MAD ranked its faces and endings, and with D3 chose the arrangement, and but for magnetic metals and some other magnets set the film's thinning and inner displacements and each slab's far face, which DFT holds as they are. r²SCAN+rVV10 in our DFT code (PAW, 480 eV, dipole correction) relaxed up to 6 Å on each side of the interface, and the same atoms of each slab alone, for up to three pairs of endings. The values are those of the pair with the highest work of separation less the cost of its two cuts, which is the potential's less what the bare slabs gain in DFT. Band edges are those of the unstrained bulk crystals in HSE06, plus any spin–orbit shift from r²SCAN in VASP, lined up by the atoms' potentials in each slab's middle, and followed to the interface along any field there.", "check_against_measurements": {"summary": "The valence offsets were compared with published measurements on 103 pairs, whatever face was measured, and the conduction offsets on 40, many of them derived from measured gaps. They were 0.91 and 0.93 eV off (root mean square). Half of the valence offsets were within 0.38 eV, but 19 missed by over 1 eV, and the worst by 3.9 eV. Sorted afterwards, those with a face that is said to be made neutral by a partly filled plane, or with a warning of a field, did no better than predicting no change, and those with a gap of over 6 eV were about 1.2 eV off. The work and the dipole are unchecked. About a fifth of the library was added after this comparison: most of its magnets, ordered alloys and semimetals, every crystal of over 24 atoms, and those with Pr, Nd or a noble gas.", "properties": {"valence offset": {"bar": "missed, with a mean error in a change of 0.92 eV, against a bar of 0.35 and 1.76 for predicting no change", "least_change_taken_as_resolved": "0.95 eV"}, "conduction offset": {"bar": "missed, with a mean error in a change of 0.70 eV, against a bar of 0.35 and 1.42 for predicting no change", "least_change_taken_as_resolved": "0.95 eV"}}}, "known_limit": "Our DFT code often warns that a k-mesh, which is shifted off Γ, lacks the crystal's symmetry. For 107 bulk crystals with that warning, the HSE06 gaps were within 0.1 eV of VASP's. Its effect on the slabs is untested.", "warnings": ["Nothing tests how far the two crystals would react in time, or whether this interface could be grown. Other faces, endings or oxygen contents can give very different values."], "caution": "Some of these results are doubtful; see the notes after them.", "substrate": {"formula": "Nb2O5", "space_group": "C2/c", "lattice_lengths_A": [12.77, 4.868, 5.545], "face": "(100)", "cells_in_the_ending": 1, "outer_planes_before_relaxing": "O₂, Nb₂ at 0.8 Å, O₂ at 1.2 Å, O₂ at 2.5 Å", "on_the_relaxed_bare_face": "each element's outermost atom lies at a depth of 0.0 Å for O and 0.8 Å for Nb", "hse06_gap_eV": 4.11, "r2scan_rvv10_gap_without_spin_orbit_coupling_eV": 3.09, "spin_orbit_coupling_included": true, "bare_ionisation_energy_eV": 8.84, "bare_electron_affinity_eV": 4.73}, "film": {"formula": "InGaO3", "space_group": "P6_3/mmc", "lattice_lengths_A": [3.322, 3.322, 12.027], "face": "(0001)", "cells_in_the_ending": 2, "outer_planes_before_relaxing": "GaO, O₂ at 2.0 Å", "on_the_relaxed_bare_face": "each element's outermost atom lies at a depth of 0.0 Å for O, 0.8 Å for Ga and 3.2 Å for In", "note": "The lattice lengths are the unstrained crystal's, and the bare levels the strained film's.", "hse06_gap_eV": 3.3, "r2scan_rvv10_gap_without_spin_orbit_coupling_eV": 2.19, "spin_orbit_coupling_included": true, "bare_ionisation_energy_eV": 9.96, "bare_electron_affinity_eV": 6.66}, "fit": "6 cells of InGaO₃(0001) on 2 of Nb₂O₅(100), with [01-10] along [001], in 54.0 Å² and 174 atoms; the film is strained by −2.3% and −3.6% in the plane and +2.7% along its normal", "values": {"valence_offset_eV": -0.33, "conduction_offset_eV": -1.14, "work_of_separation_J_per_m2": 1.28, "shortest_distance_across_A": 1.87, "interface_dipole_eV": 0.79, "alignment": "staggered (type II), with the lower conduction edge in InGaO₃ and the higher valence edge in Nb₂O₅"}, "standard_errors": {}, "definitions": {"valence_offset_eV": "The film's valence edge less the substrate's.", "conduction_offset_eV": "The film's conduction edge less the substrate's.", "work_of_separation_J_per_m2": "The energy to part the interface into two relaxed slabs, with the film still strained.", "shortest_distance_across_A": "The shortest distance between an atom of the substrate and one of the film.", "interface_dipole_eV": "How far joining raises the film's levels against the substrate's, from where a common vacuum level puts them."}, "search": ["the learned potential PET-MAD, with D3's dispersion, relaxed 32 placings, and has a work of separation of 1.21 J/m² for this one", "Nb₂O₅ ends, before relaxing and in one cell of its face, in O₂, Nb₂ at 0.8 Å, O₂ at 1.2 Å, O₂ at 2.5 Å", "InGaO₃(0001) is made neutral by a partly filled outer plane, and ends, before relaxing and in 2 cells of its face, in GaO, O₂ at 2.0 Å"], "other_endings": [], "bonding": "shortest distance across 1.87 Å (Ga–O, the film's atom first); contacts within 1.17 times their covalent radii and 0.7 Å of both atoms' shortest: Ga–O 7.4 per nm² at 1.87–2.01 Å, O–Nb 5.6 per nm² at 1.98–2.08 Å", "structure": {"cell_A": [[0.0, 5.545, 0.0], [-9.736, 0.0, 0.0], [0.0, 0.0, 51.2]], "symbols": "O O Nb Nb O O O O O O Nb Nb O O O O Nb Nb O O O O O O Nb Nb O O O O Nb Nb O O O O O O Nb Nb O O O O Nb Nb O O O O O O Nb Nb O O O O Nb Nb O O O O O O Nb Nb O O O O Nb Nb O O O O O O Nb Nb O O Ga O O O In In O O Ga O Ga O O O In In O O Ga O Ga O O O In In O O O Ga Ga O O O In In O O Ga O Ga O O O In In O O Ga O Ga O O O In In O O O Ga Ga O O O In In O O Ga O Ga O O O In In O O Ga O Ga O O O In In O O O Ga", "substrate_atoms": 84, "positions_from_the_learned_potential_A": [[-4.73, 5.12, 6.69], [-0.14, 2.35, 6.68], [-3.79, 3.54, 7.48], [-1.09, 0.77, 7.48], [-2.54, 2.12, 7.47], [-2.33, 4.9, 7.47], [-0.51, 0.87, 9.28], [-4.36, 3.64, 9.28], [-2.15, 2.78, 10.61], [-2.72, 0.01, 10.61], [-1.18, 1.32, 11.01], [-3.68, 4.09, 11.01], [-0.35, 4.97, 11.82], [-4.52, 2.2, 11.82], [-2.08, 1.14, 12.91], [-2.79, 3.91, 12.91], [-1.26, 4.81, 13.73], [-3.61, 2.03, 13.73], [-0.28, 3.34, 14.11], [-4.59, 0.57, 14.11], [-2.92, 2.5, 15.45], [-1.95, 5.27, 15.45], [-4.59, 4.43, 16.79], [-0.28, 1.66, 16.79], [-3.61, 2.97, 17.17], [-1.26, 0.19, 17.17], [-2.79, 1.09, 17.98], [-2.08, 3.86, 17.98], [-4.51, 2.8, 19.08], [-0.34, 0.04, 19.08], [-3.7, 0.92, 19.91], [-1.17, 3.68, 19.84], [-2.72, 5.0, 20.3], [-2.14, 2.21, 20.25], [-0.45, 4.13, 21.52], [-4.46, 1.33, 21.62], [-1.89, 0.6, 22.91], [-2.96, 3.24, 22.66], [-1.55, 4.23, 23.1], [-3.53, 1.31, 23.34], [-0.44, 2.8, 23.87], [-4.29, 5.23, 24.02], [-9.59, 5.12, 6.69], [-5.01, 2.35, 6.68], [-8.66, 3.54, 7.48], [-5.95, 0.77, 7.48], [-7.41, 2.12, 7.47], [-7.2, 4.9, 7.47], [-5.38, 0.87, 9.28], [-9.22, 3.64, 9.28], [-7.02, 2.78, 10.61], [-7.58, 0.01, 10.61], [-6.05, 1.32, 11.01], [-8.55, 4.09, 11.01], [-5.22, 4.97, 11.82], [-9.38, 2.2, 11.82], [-6.95, 1.14, 12.91], [-7.65, 3.91, 12.91], [-6.13, 4.81, 13.73], [-8.48, 2.03, 13.73], [-5.14, 3.34, 14.11], [-9.46, 0.57, 14.11], [-7.79, 2.5, 15.45], [-6.82, 5.27, 15.45], [-9.46, 4.43, 16.79], [-5.14, 1.66, 16.79], [-8.48, 2.97, 17.17], [-6.13, 0.19, 17.17], [-7.65, 1.09, 17.98], [-6.95, 3.86, 17.98], [-9.37, 2.78, 19.07], [-5.21, 0.02, 19.07], [-8.56, 0.93, 19.96], [-6.04, 3.69, 19.89], [-7.56, 5.02, 20.29], [-7.03, 2.24, 20.27], [-5.4, 4.17, 21.63], [-9.08, 1.29, 21.78], [-6.92, 0.66, 23.58], [-7.57, 3.31, 23.03], [-6.24, 4.45, 23.32], [-8.71, 1.5, 23.64], [-3.55, 2.15, 24.96], [-9.36, 5.46, 24.42], [-5.32, 0.16, 43.77], [-6.94, 0.24, 44.52], [-6.94, 2.28, 41.97], [-5.32, 5.17, 42.02], [-5.32, 3.22, 40.98], [-6.94, 0.52, 40.78], [-8.56, 1.41, 39.73], [-6.94, 4.18, 39.82], [-8.56, 1.42, 37.79], [-5.32, 3.28, 37.79], [-6.94, 4.19, 37.79], [-6.94, 0.5, 37.79], [-8.56, 1.41, 35.81], [-6.94, 4.18, 35.81], [-5.32, 3.26, 34.7], [-6.94, 0.49, 34.7], [-6.94, 2.34, 33.6], [-5.32, 5.12, 33.6], [-6.94, 2.34, 31.62], [-5.32, 3.25, 31.61], [-5.32, 5.11, 31.62], [-6.94, 0.48, 31.61], [-6.9, 2.32, 29.72], [-5.25, 5.21, 29.58], [-5.3, 3.28, 28.7], [-6.96, 0.45, 28.57], [-8.48, 1.43, 27.57], [-6.95, 4.05, 27.52], [-5.72, 3.56, 25.0], [-6.77, 2.65, 26.24], [-8.56, 0.16, 43.77], [-0.45, 0.24, 44.52], [-0.45, 2.28, 41.97], [-8.56, 5.17, 42.02], [-8.56, 3.22, 40.98], [-0.45, 0.52, 40.78], [-2.07, 1.41, 39.73], [-0.45, 4.18, 39.82], [-2.07, 1.42, 37.79], [-8.56, 3.28, 37.79], [-0.45, 4.19, 37.79], [-0.45, 0.5, 37.79], [-2.07, 1.41, 35.81], [-0.45, 4.18, 35.81], [-8.56, 3.26, 34.7], [-0.45, 0.49, 34.7], [-0.45, 2.34, 33.6], [-8.56, 5.12, 33.6], [-0.45, 2.34, 31.62], [-8.56, 3.25, 31.61], [-8.56, 5.11, 31.62], [-0.45, 0.48, 31.61], [-0.51, 2.34, 29.66], [-8.6, 5.11, 29.66], [-8.57, 3.21, 28.72], [-0.45, 0.52, 28.42], [-2.05, 1.47, 27.41], [-0.31, 4.14, 27.35], [-8.35, 2.62, 25.35], [-0.08, 3.92, 25.52], [-2.07, 0.16, 43.77], [-3.69, 0.24, 44.52], [-3.69, 2.28, 41.97], [-2.07, 5.17, 42.02], [-2.07, 3.22, 40.98], [-3.69, 0.52, 40.78], [-5.32, 1.41, 39.73], [-3.69, 4.18, 39.82], [-5.32, 1.42, 37.79], [-2.07, 3.28, 37.79], [-3.69, 4.19, 37.79], [-3.69, 0.5, 37.79], [-5.32, 1.41, 35.81], [-3.69, 4.18, 35.81], [-2.07, 3.26, 34.7], [-3.69, 0.49, 34.7], [-3.69, 2.34, 33.6], [-2.07, 5.12, 33.6], [-3.69, 2.34, 31.62], [-2.07, 3.25, 31.61], [-2.07, 5.11, 31.62], [-3.69, 0.48, 31.61], [-3.69, 2.32, 29.6], [-2.09, 5.09, 29.54], [-2.06, 3.27, 28.45], [-3.68, 0.55, 28.32], [-5.59, 1.58, 27.29], [-3.8, 4.2, 27.29], [-1.94, 4.39, 25.07], [-3.77, 3.94, 25.42]], "relaxed_positions_A": [[-4.73, 5.12, 6.69], [-0.14, 2.35, 6.68], [-3.79, 3.54, 7.48], [-1.09, 0.77, 7.48], [-2.54, 2.12, 7.47], [-2.33, 4.9, 7.47], [-0.51, 0.87, 9.28], [-4.36, 3.64, 9.28], [-2.15, 2.78, 10.61], [-2.72, 0.01, 10.61], [-1.18, 1.32, 11.01], [-3.68, 4.09, 11.01], [-0.35, 4.97, 11.82], [-4.52, 2.2, 11.82], [-2.08, 1.14, 12.91], [-2.79, 3.91, 12.91], [-1.26, 4.81, 13.73], [-3.61, 2.03, 13.73], [-0.28, 3.34, 14.11], [-4.59, 0.57, 14.11], [-2.92, 2.5, 15.45], [-1.95, 5.27, 15.45], [-4.59, 4.43, 16.79], [-0.28, 1.66, 16.79], [-3.61, 2.97, 17.17], [-1.26, 0.19, 17.17], [-2.79, 1.09, 17.98], [-2.08, 3.86, 17.98], [-4.51, 2.8, 19.08], [-0.34, 0.04, 19.09], [-3.7, 0.93, 19.91], [-1.17, 3.69, 19.84], [-2.71, 5.01, 20.3], [-2.14, 2.21, 20.26], [-0.45, 4.14, 21.53], [-4.46, 1.35, 21.61], [-1.92, 0.65, 22.9], [-2.98, 3.27, 22.67], [-1.56, 4.29, 23.09], [-3.55, 1.37, 23.34], [-0.45, 2.83, 23.85], [-4.3, 5.28, 24.02], [-9.59, 5.12, 6.69], [-5.01, 2.35, 6.68], [-8.66, 3.54, 7.48], [-5.95, 0.77, 7.48], [-7.41, 2.12, 7.47], [-7.2, 4.9, 7.47], [-5.38, 0.87, 9.28], [-9.22, 3.64, 9.28], [-7.02, 2.78, 10.61], [-7.58, 0.01, 10.61], [-6.05, 1.32, 11.01], [-8.55, 4.09, 11.01], [-5.22, 4.97, 11.82], [-9.38, 2.2, 11.82], [-6.95, 1.14, 12.91], [-7.65, 3.91, 12.91], [-6.13, 4.81, 13.73], [-8.48, 2.03, 13.73], [-5.14, 3.34, 14.11], [-9.46, 0.57, 14.11], [-7.79, 2.5, 15.45], [-6.82, 5.27, 15.45], [-9.46, 4.43, 16.79], [-5.14, 1.66, 16.79], [-8.48, 2.97, 17.17], [-6.13, 0.19, 17.17], [-7.65, 1.09, 17.98], [-6.95, 3.86, 17.98], [-9.37, 2.78, 19.08], [-5.21, 0.03, 19.07], [-8.56, 0.94, 19.94], [-6.03, 3.7, 19.89], [-7.56, 5.03, 20.29], [-7.02, 2.24, 20.27], [-5.39, 4.19, 21.62], [-9.1, 1.31, 21.75], [-6.93, 0.67, 23.59], [-7.56, 3.32, 23.03], [-6.23, 4.48, 23.31], [-8.73, 1.52, 23.61], [-3.51, 2.17, 24.98], [-9.39, 5.48, 24.39], [-5.32, 0.13, 43.76], [-6.94, 0.21, 44.5], [-6.94, 2.25, 41.95], [-5.32, 5.15, 42.0], [-5.32, 3.2, 40.96], [-6.94, 0.49, 40.76], [-8.57, 1.39, 39.72], [-6.94, 4.15, 39.8], [-8.57, 1.39, 37.78], [-5.32, 3.25, 37.78], [-6.94, 4.16, 37.78], [-6.94, 0.48, 37.78], [-8.57, 1.38, 35.79], [-6.94, 4.15, 35.79], [-5.32, 3.24, 34.69], [-6.94, 0.46, 34.69], [-6.94, 2.32, 33.58], [-5.32, 5.09, 33.58], [-6.94, 2.31, 31.6], [-5.32, 3.22, 31.6], [-5.32, 5.08, 31.6], [-6.94, 0.45, 31.6], [-6.9, 2.29, 29.7], [-5.27, 5.18, 29.57], [-5.3, 3.26, 28.68], [-6.97, 0.42, 28.54], [-8.5, 1.39, 27.55], [-6.95, 4.03, 27.49], [-5.7, 3.55, 24.97], [-6.75, 2.64, 26.2], [-8.57, 0.13, 43.76], [-0.45, 0.21, 44.5], [-0.45, 2.25, 41.95], [-8.57, 5.15, 42.0], [-8.57, 3.2, 40.96], [-0.45, 0.49, 40.76], [-2.08, 1.39, 39.72], [-0.45, 4.15, 39.8], [-2.08, 1.39, 37.78], [-8.57, 3.25, 37.78], [-0.45, 4.16, 37.78], [-0.45, 0.48, 37.78], [-2.08, 1.38, 35.79], [-0.45, 4.15, 35.79], [-8.57, 3.24, 34.69], [-0.45, 0.46, 34.69], [-0.45, 2.32, 33.58], [-8.57, 5.09, 33.58], [-0.45, 2.31, 31.6], [-8.57, 3.22, 31.6], [-8.57, 5.08, 31.6], [-0.45, 0.45, 31.6], [-0.51, 2.32, 29.65], [-8.6, 5.07, 29.65], [-8.58, 3.18, 28.69], [-0.46, 0.48, 28.42], [-2.06, 1.43, 27.4], [-0.32, 4.11, 27.33], [-8.35, 2.62, 25.34], [-0.07, 3.93, 25.49], [-2.08, 0.13, 43.76], [-3.7, 0.21, 44.5], [-3.7, 2.25, 41.95], [-2.08, 5.15, 42.0], [-2.08, 3.2, 40.96], [-3.7, 0.49, 40.76], [-5.32, 1.39, 39.72], [-3.7, 4.15, 39.8], [-5.32, 1.39, 37.78], [-2.08, 3.25, 37.78], [-3.7, 4.16, 37.78], [-3.7, 0.48, 37.78], [-5.32, 1.38, 35.79], [-3.7, 4.15, 35.79], [-2.08, 3.24, 34.69], [-3.7, 0.46, 34.69], [-3.7, 2.32, 33.58], [-2.08, 5.09, 33.58], [-3.7, 2.31, 31.6], [-2.08, 3.22, 31.6], [-2.08, 5.08, 31.6], [-3.7, 0.45, 31.6], [-3.69, 2.3, 29.59], [-2.1, 5.06, 29.53], [-2.07, 3.24, 28.42], [-3.69, 0.52, 28.32], [-5.59, 1.56, 27.26], [-3.8, 4.18, 27.28], [-1.94, 4.41, 25.06], [-3.77, 3.97, 25.4]], "largest_force_eV_per_A": 0.026}, "notes_on_the_results": {"warnings": ["In the slab of InGaO₃, the elements' potentials have shifted from the bulk's by amounts that differ by 0.30 eV, and their mean places its edges.", "InGaO₃'s bare levels, and so the dipole, are those of its partly filled plane, and may be far from a real surface's. So may the line-up, where the crystals hardly bond.", "The joined cell has rearranged, moving an atom of O in Nb₂O₅ by 2.0 Å and an atom of Ga in InGaO₃ by 1.7 Å, and another search could end elsewhere.", "The crystals have begun to react or mix, and the values include that. These atoms have lost at least half of their shortest bonds to their own crystal, and are bonded to the other: 2 O of Nb₂O₅ (from Nb to Ga).", "Alone, the slab of InGaO₃ has rearranged, moving an atom of Ga by 1.5 Å. Its bare levels are that slab's, and the work is measured against it."]}, "run_times": ["structure search with the learned potential PET-MAD and D3 (174 atoms): 452 s on 16 vCPUs (Intel Xeon).", "r²SCAN+rVV10 potentials and edges of a bulk crystal in our DFT code, 2 runs (10 to 14 atoms): 6 to 8 s each on 16 vCPUs (AMD EPYC, Intel Xeon).", "HSE06 band edges of a bulk crystal in our DFT code, 2 runs (10 to 14 atoms): 8 to 19 s each on 16 vCPUs (AMD EPYC, Intel Xeon).", "r²SCAN+rVV10 relaxation of a slab in our DFT code, 3 runs (84 to 174 atoms): 73 to 897 s each on 16 vCPUs (AMD EPYC, Intel Xeon).", "r²SCAN+rVV10 single point of a slab in our DFT code, 3 runs (84 to 174 atoms): 18 to 101 s each on 16 vCPUs (AMD EPYC, Intel Xeon)."]}